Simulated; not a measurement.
{"property": "cleavage with guests", "host": "Fe", "host_structure": "bcc", "plane": "(1 0 0)", "guest": "Al on Fe sites", "coverage": "3.22 per nm², which is 1 in 4 of the plane's own cells", "series": ["The cleavage of bcc Fe on (1 0 0), with guests on Fe sites, 1 in 4 cells", "The cleavage of bcc Fe on (1 0 0), with Al on Fe sites"], "definition": "The guests lie in an ordered sheet at the cut. The work of separation is the energy to part the crystal at a cut, per unit area, and so is the sum of the two new faces' energies. The rigid one moves the two sides apart with no atom relaxed, and the traction is its slope with the opening. The relaxed work's change for each guest is the guest's energy on the new face less that in the crystal, which is the segregation energy in Rice and Wang's theory of embrittlement. A negative one weakens the crystal. The number of guests is fixed, as in a fast fracture, and every cell is neutral. The relaxed work takes them from their lowest form in the crystal to their lowest on a face, and the rigid one parts the crystal as it has relaxed around them. The rigid values are those of one cut. The cut one layer further along, or one that leaves the guests on the other half, can be weaker. Other defects of the same atoms in the crystal, such as an interstitial guest beside a vacancy, weren't searched, and may be lower. The z axis is the plane's normal, so a slab's upper face is (1 0 0).", "method": "PBEsol in VASP 6.6.1 (a patched build), on 40 sites that are 13.9 Å thick, in a cell of 5.58 × 5.58 Å, with about 12.5 Å of vacuum once they're apart. The learned potential PET-OMat ranked the plane's cuts, of which PBEsol's lowest was taken, and searched the clean faces for a reconstruction in this cell. It then relaxed the guest from the faces' outermost Fe sites, and from each sort of Fe site in the crystal, in 22 relaxations. PBEsol relaxed the lowest forms, and every value and structure here is DFT's. In the crystal the plane's lattice and the cell's lean were held, and its height relaxed on the coarser mesh, so the traction at no opening isn't quite zero. The guest was given no moment of its own in its relaxations. Proposed forms in which a layer peels off, or a whole dense plane of a clean face slides onto other sites, were left out, since in a metastable crystal they begin another phase. The slab's middle, with 8 of its atoms, was held as in the crystal. The rest was relaxed on 25 k-points, and the energy is on 64 k-points, with Methfessel–Paxton smearing of 0.16 eV and, where its faces differ, a dipole correction. A relaxation had that only if the slab has a gap and its two vacuum levels differ by over 1 eV. The closed cell has the same points in the plane, and its cut was opened by lengthening its third vector, with fewer points along that as it opens, which can move the curve's tail by up to 3% of the work. All values are from plane waves to 600 eV and the PAW datasets Fe_sv_GW and Al. Stresses were corrected for the basis's Pulay stress. The runs had collinear spin, from a ferromagnetic start. r²SCAN, RPBE and r²SCAN+rVV10 repeated the key energies, and the traction at PBEsol's peak, as single points on its structures, strained to their own lattices, but for r²SCAN+rVV10, which is on r²SCAN's. The other functionals had the starting moments of PBEsol's magnetic states, and tried no others. Bader's charges are from critic2. Neighbours are listed out to 2.95 Å, or to 1.22 times the nearest one's distance if that is more, and gaps are those on the k-mesh. There is no spin–orbit coupling, zero-point motion or temperature.", "known_errors": "On the cases calculated so far, the main method missed its check against published measurements, most of them taken from abstracts or at second hand: against solutes' measured enthalpies of segregation to elements' surfaces, the sign was right in 63 of 69. The size was off by 85% (0.33 eV) at the median of 30, and typically 1.7 times the measured one, and the order was right in 87% of the pairs whose measurements differ by over 30%. In a few tests, a finer k-mesh, a thicker slab or single points in a second code, our DFT code, moved a guest's change in the relaxed work by about 0.01 eV, or under 1% of its cell's work. A harder search of 9 random cases moved none by over 0.01 eV. Those forms are included, but a face, or a guest on a site, may have a lower one too. The changes in the rigid work and the traction depend far more on the guest's form, and on how it lies to the cut: with N in AlN, two equally low forms give the first as 0.0 and −1.0 eV. r²SCAN overstates ferromagnetic metals' moments, so PBEsol is the main method here.", "doubts": ["Some of these results are doubtful; see the notes after them."], "change_in_the_relaxed_work_eV_per_guest": {"PBEsol": -1.0, "r2SCAN": -0.4, "RPBE": -0.64, "r2SCAN+rVV10": null}, "agreement_on_that_change": "The methods agree on the sign. They span 0.6 eV, or 88% of their mean size.", "change_in_the_relaxed_work_percent": {"PBEsol": -8.3, "r2SCAN": -4.1, "RPBE": -7.1, "r2SCAN+rVV10": null}, "change_in_the_rigid_work_eV_per_guest": {"PBEsol": -0.91, "r2SCAN": -0.34, "RPBE": -0.57, "r2SCAN+rVV10": null}, "change_in_the_peak_traction_percent": {"PBEsol": -8.8, "r2SCAN": -8.3, "RPBE": -9.1, "r2SCAN+rVV10": null}, "agreement_on_the_traction's_change": "The methods agree on the sign. They span 0.8 percentage points, or 9% of their mean size.", "relaxed_work_of_separation_J_per_m2": {"with_guests": {"PBEsol": 5.69, "r2SCAN": 4.57, "RPBE": 4.08, "r2SCAN+rVV10": 5.17}, "clean": {"PBEsol": 6.21, "r2SCAN": 4.77, "RPBE": 4.39, "r2SCAN+rVV10": null}}, "peak_traction_GPa": {"with_guests": {"PBEsol": 37.4, "r2SCAN": 29.6, "RPBE": 27.5, "r2SCAN+rVV10": 31.1}, "clean": {"PBEsol": 41.0, "r2SCAN": 32.2, "RPBE": 30.2, "r2SCAN+rVV10": null}}, "cut": {"bonds_broken_in_the_cell": "16 Fe–Fe of 2.41 Å, 8 Fe–Fe of 2.79 Å", "outermost_atoms": "4 Fe on both faces", "gap_between_its_atomic_planes_ang": 1.39}, "perfect_crystal_PBEsol": {"space_group": "Im-3m (229)", "conventional_cell_to_which_the_indices_refer": {"a_ang": 2.788}, "atoms": [{"element": "Fe", "neighbours_ang": "8 Fe at 2.415, 6 Fe at 2.788", "bader_charge_e": 0.0, "moment_muB": 2.11}]}, "guest_in_the_crystal_PBEsol": {"distance_from_the_cut's_middle_ang": 0.71, "neighbours_ang": "8 Fe at 2.462, 2 Fe at 2.769, 4 Fe at 2.788", "bader_charge_e": 1.66, "moment_muB": -0.06, "expansion_along_the_normal_ang": 0.03, "starts_on_the_coarser_mesh": [{"start": "one of the search's", "ended": "as the one given"}], "structure": {"cell_ang": [[5.576, 0.0, 0.0], [0.0, 5.576, 0.0], [0.0, 0.0, 13.974]], "atoms_ang": ["Fe 1.369 -1.369 0.728", "Fe 2.788 -2.788 2.070", "Fe 4.178 -4.178 3.505", "Fe 5.576 -5.576 4.891", "Fe 6.970 -6.970 6.288", "Fe 8.364 -8.364 7.688", "Fe 9.755 -9.755 9.071", "Fe 11.152 -11.152 10.450", "Fe 12.521 -12.521 11.848", "Fe 1.369 1.369 0.728", "Fe 2.788 0.000 2.108", "Fe 4.178 -1.398 3.505", "Fe 5.576 -2.788 4.894", "Fe 6.970 -4.182 6.288", "Fe 8.364 -5.576 7.683", "Fe 9.755 -6.974 9.071", "Fe 11.152 -8.364 10.468", "Fe 12.521 -9.783 11.848", "Fe 13.940 -11.152 13.275", "Fe 4.207 -1.369 0.728", "Fe 5.576 -2.788 2.108", "Fe 6.974 -4.178 3.505", "Fe 8.364 -5.576 4.894", "Fe 9.758 -6.970 6.288", "Fe 11.152 -8.364 7.683", "Fe 12.550 -9.755 9.071", "Fe 13.940 -11.152 10.468", "Fe 15.359 -12.521 11.848", "Fe 16.728 -13.940 13.275", "Fe 4.207 1.369 0.728", "Fe 5.576 0.000 2.126", "Fe 6.974 -1.398 3.505", "Fe 8.364 -2.788 4.888", "Fe 9.758 -4.182 6.288", "Fe 11.152 -5.576 7.685", "Fe 12.550 -6.974 9.071", "Fe 13.940 -8.364 10.507", "Fe 15.359 -9.783 11.848", "Fe 16.728 -11.152 13.275", "Al 13.940 -13.940 13.275"]}}, "guest_on_a_face_PBEsol": {"face": "upper", "height_over_the_host's_outermost_atom_ang": 0.15, "neighbours_ang": "4 Fe at 2.481, 4 Fe at 2.792, 1 Fe at 2.901", "bader_charge_e": 0.98, "moment_muB": -0.06, "work_function_eV": 4.04, "moment_muB_per_cell": 88.55, "starts_on_the_coarser_mesh": [{"start": "one of the search's", "ended": "as the one given"}], "structure": {"cell_ang": [[5.576, 0.0, 0.0], [0.0, 5.576, 0.0], [0.0, 0.0, 25.0]], "atoms_ang": ["Fe 1.393 -1.394 6.253", "Fe 2.787 -2.788 7.624", "Fe 4.181 -4.181 9.046", "Fe 5.575 -5.576 10.440", "Fe 6.969 -6.970 11.826", "Fe 8.363 -8.364 13.220", "Fe 9.754 -9.754 14.608", "Fe 11.151 -11.152 15.998", "Fe 12.542 -12.543 17.418", "Fe 1.393 1.394 6.253", "Fe 2.787 0.000 7.622", "Fe 4.181 -1.394 9.046", "Fe 5.575 -2.788 10.438", "Fe 6.969 -4.182 11.826", "Fe 8.363 -5.576 13.220", "Fe 9.754 -6.973 14.608", "Fe 11.151 -8.364 15.994", "Fe 12.542 -9.761 17.418", "Fe 13.939 -11.152 18.765", "Fe 4.181 -1.394 6.253", "Fe 5.575 -2.788 7.622", "Fe 6.970 -4.181 9.046", "Fe 8.363 -5.576 10.438", "Fe 9.757 -6.970 11.826", "Fe 11.151 -8.364 13.220", "Fe 12.549 -9.754 14.608", "Fe 13.939 -11.152 15.994", "Fe 15.337 -12.543 17.418", "Fe 16.727 -13.940 18.765", "Fe 4.181 1.394 6.253", "Fe 5.575 0.000 7.625", "Fe 6.970 -1.394 9.046", "Fe 8.363 -2.788 10.438", "Fe 9.757 -4.182 11.826", "Fe 11.151 -5.576 13.220", "Fe 12.549 -6.973 14.608", "Fe 13.939 -8.364 16.018", "Fe 15.337 -9.761 17.418", "Fe 16.727 -11.152 18.758", "Al 13.939 -13.940 18.918"]}}, "clean_slab_PBEsol": {"work_function_eV": 4.01, "moment_muB_per_cell": 92.47, "largest_move_from_the_crystal's_sites_ang": 0.01}, "rigid_opening_with_guests_PBEsol": {"columns": ["opening_ang", "energy_J_per_m2", "traction_GPa", "largest_moment_muB"], "rows": ["0 | 0.0 | 0.04 | 2.14", "0.25 | 0.364 | 25.7 | 2.34", "0.45 | 0.985 | 34.9 | 2.48", "0.65 | 1.723 | 37.4 | 2.57", "0.9 | 2.634 | 32.6 | 2.63", "1.4 | 3.91 | 19.5 | 2.8", "2.2 | 5.011 | 8.95 | 2.91", "apart | 5.752 | – | 2.9"]}, "rigid_opening_clean_PBEsol": {"columns": ["opening_ang", "energy_J_per_m2", "traction_GPa", "largest_moment_muB"], "rows": ["0 | 0.0 | 0.3 | 2.11", "0.25 | 0.413 | 28.7 | 2.34", "0.45 | 1.104 | 38.9 | 2.47", "0.65 | 1.917 | 41.0 | 2.54", "0.9 | 2.909 | 36.9 | 2.6", "1.4 | 4.327 | 20.5 | 2.78", "2.2 | 5.454 | 9.22 | 2.89", "apart | 6.221 | – | 2.87"]}, "notes_on_the_results": {"doubts": ["r²SCAN+rVV10 gave no result for the clean crystal. Its run crashed, or ran out of time or memory."]}, "run_times": ["PBEsol relaxation of the crystal, in VASP (1 atoms): 169 s on 16 vCPUs (AMD EPYC).", "a search of cuts and their faces on the learned potential PET-OMat (10 atoms): 63 s on 16 vCPUs (AMD EPYC).", "PBEsol relaxation of a slab, in VASP (10 atoms): 388 s on 16 vCPUs (AMD EPYC).", "PBEsol relaxation of a slab, from a shake, in VASP (10 atoms): 1,661 s on 16 vCPUs (AMD EPYC).", "a search of faces in a wider cell on the learned potential PET-OMat (40 atoms): 202 s on 16 vCPUs (AMD EPYC).", "PBEsol relaxation of a slab, in VASP, 2 runs (40 atoms): 2,625 to 8,898 s each on 32 vCPUs (AMD EPYC, Intel Xeon).", "PBEsol relaxation of a slab, from a shake, in VASP (40 atoms): 18,763 s on 32 vCPUs (AMD EPYC).", "a search of a guest's sites on the learned potential PET-OMat (40 atoms): 67 s on 16 vCPUs (AMD EPYC).", "PBEsol single point of the closed cell, in VASP, 3 runs (40 atoms): 1,104 to 5,983 s each on 32 vCPUs (AMD EPYC, Intel Xeon).", "PBEsol single point of a slab, in VASP, 4 runs (40 atoms): 4,225 to 7,935 s each on 32 vCPUs (AMD EPYC, Intel Xeon).", "PBEsol single point of a partly opened cut, in VASP, 12 runs (40 atoms): 2,888 to 8,155 s each on 32 vCPUs (AMD EPYC, Intel Xeon).", "r²SCAN relaxation of the crystal, in VASP (1 atoms): 167 s on 16 vCPUs (AMD EPYC).", "r²SCAN single point of the closed cell, in VASP, 2 runs (40 atoms): 4,230 to 5,206 s each on 32 vCPUs (AMD EPYC).", "r²SCAN single point of a slab, in VASP, 4 runs (40 atoms): 5,481 to 35,090 s each on 32 vCPUs (AMD EPYC).", "r²SCAN single point of a partly opened cut, in VASP, 2 runs (40 atoms): 4,887 to 7,136 s each on 32 vCPUs (AMD EPYC).", "RPBE relaxation of the crystal, in VASP (1 atoms): 84 s on 16 vCPUs (AMD EPYC).", "RPBE single point of the closed cell, in VASP, 2 runs (40 atoms): 4,007 to 4,063 s each on 32 vCPUs (AMD EPYC).", "RPBE single point of a slab, in VASP, 4 runs (40 atoms): 5,792 to 10,576 s each on 32 vCPUs (Intel Xeon).", "RPBE single point of a partly opened cut, in VASP, 2 runs (40 atoms): 5,458 to 5,504 s each on 32 vCPUs (AMD EPYC).", "r²SCAN+rVV10 single point of the closed cell, in VASP, 2 runs (40 atoms): 5,286 to 5,513 s each on 32 vCPUs (AMD EPYC).", "a single point, in VASP, with no result as it passed its time limit: 36,004 s on 32 vCPUs (Intel Xeon).", "r²SCAN+rVV10 single point of a slab, in VASP, 3 runs (40 atoms): 9,970 to 15,346 s each on 32 vCPUs (AMD EPYC).", "r²SCAN+rVV10 single point of a partly opened cut, in VASP, 2 runs (40 atoms): 5,587 to 7,371 s each on 32 vCPUs (AMD EPYC).", "PBEsol relaxation of the crystal with its guest, in VASP (40 atoms): 4,306 s on 32 vCPUs (AMD EPYC)."]}